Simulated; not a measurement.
{"material": "Fddd Sc₂Se₃(001) on Fm-3m MgS(100)", "family": "junctions of semiconductors and insulators", "design": {"substrate": "MgS", "film": "Sc2Se3", "fit": 1}, "method": "One abrupt interface between two stoichiometric slabs in vacuum, at 0 K, with the film strained to the substrate. Indices are on the axes of each space group's standard setting. Each crystal was relaxed beforehand in r²SCAN+rVV10 in VASP. The learned potential PET-MAD ranked its faces and endings, and with D3 chose the arrangement, and but for magnetic metals and some other magnets set the film's thinning and inner displacements and each slab's far face, which DFT holds as they are. r²SCAN+rVV10 in our DFT code (PAW, 480 eV, dipole correction) relaxed up to 6 Å on each side of the interface, and the same atoms of each slab alone, for up to three pairs of endings. The values are those of the pair with the highest work of separation less the cost of its two cuts, which is the potential's less what the bare slabs gain in DFT. Band edges are those of the unstrained bulk crystals in HSE06, plus any spin–orbit shift from r²SCAN in VASP, lined up by the atoms' potentials in each slab's middle, and followed to the interface along any field there.", "check_against_measurements": {"summary": "The valence offsets were compared with published measurements on 103 pairs, whatever face was measured, and the conduction offsets on 40, many of them derived from measured gaps. They were 0.91 and 0.93 eV off (root mean square). Half of the valence offsets were within 0.38 eV, but 19 missed by over 1 eV, and the worst by 3.9 eV. Sorted afterwards, those with a face that is said to be made neutral by a partly filled plane, or with a warning of a field, did no better than predicting no change, and those with a gap of over 6 eV were about 1.2 eV off. The work and the dipole are unchecked. About a fifth of the library was added after this comparison: most of its magnets, ordered alloys and semimetals, every crystal of over 24 atoms, and those with Pr, Nd or a noble gas.", "properties": {"valence offset": {"bar": "missed, with a mean error in a change of 0.92 eV, against a bar of 0.35 and 1.76 for predicting no change", "least_change_taken_as_resolved": "0.95 eV"}, "conduction offset": {"bar": "missed, with a mean error in a change of 0.70 eV, against a bar of 0.35 and 1.42 for predicting no change", "least_change_taken_as_resolved": "0.95 eV"}}}, "known_limit": "Our DFT code often warns that a k-mesh, which is shifted off Γ, lacks the crystal's symmetry. For 107 bulk crystals with that warning, the HSE06 gaps were within 0.1 eV of VASP's. Its effect on the slabs is untested.", "warnings": ["Nothing tests how far the two crystals would react in time, or whether this interface could be grown. Other faces, endings or oxygen contents can give very different values."], "substrate": {"formula": "MgS", "space_group": "Fm-3m", "lattice_lengths_A": [5.18, 5.18, 5.18], "face": "(100)", "cells_in_the_ending": 1, "outer_planes_before_relaxing": "MgS, MgS at 2.6 Å", "on_the_relaxed_bare_face": "each element's outermost atom lies at a depth of 0.0 Å for S and 0.2 Å for Mg", "hse06_gap_eV": 3.83, "r2scan_rvv10_gap_without_spin_orbit_coupling_eV": 3.46, "spin_orbit_coupling_included": false, "bare_ionisation_energy_eV": 6.0, "bare_electron_affinity_eV": 2.16}, "film": {"formula": "Sc2Se3", "space_group": "Fddd", "lattice_lengths_A": [7.689, 10.84, 23.003], "face": "(001)", "cells_in_the_ending": 1, "outer_planes_before_relaxing": "ScSe₂, Sc₂Se₂ at 1.9 Å", "on_the_relaxed_bare_face": "each element's outermost atom lies at a depth of 0.0 Å for Se and 0.4 Å for Sc", "note": "The lattice lengths are the unstrained crystal's, and the bare levels the strained film's.", "hse06_gap_eV": 1.25, "r2scan_rvv10_gap_without_spin_orbit_coupling_eV": 0.9, "spin_orbit_coupling_included": true, "bare_ionisation_energy_eV": 5.38, "bare_electron_affinity_eV": 4.13}, "fit": "2 cells of Sc₂Se₃(001) on 6 of MgS(100), with [100] along [011], in 80.5 Å² and 164 atoms; the film is strained by +1.4% and −4.7% in the plane and +1.4% along its normal", "values": {"valence_offset_eV": 1.13, "conduction_offset_eV": -1.45, "work_of_separation_J_per_m2": 0.51, "shortest_distance_across_A": 2.76, "interface_dipole_eV": 0.52, "alignment": "straddling (type I), with the lower conduction edge in Sc₂Se₃ and the higher valence edge in Sc₂Se₃"}, "standard_errors": {}, "definitions": {"valence_offset_eV": "The film's valence edge less the substrate's.", "conduction_offset_eV": "The film's conduction edge less the substrate's.", "work_of_separation_J_per_m2": "The energy to part the interface into two relaxed slabs, with the film still strained.", "shortest_distance_across_A": "The shortest distance between an atom of the substrate and one of the film.", "interface_dipole_eV": "How far joining raises the film's levels against the substrate's, from where a common vacuum level puts them."}, "search": ["the learned potential PET-MAD, with D3's dispersion, relaxed 32 placings, and has a work of separation of 0.58 J/m² for this one", "MgS ends, before relaxing and in one cell of its face, in MgS, MgS at 2.6 Å", "Sc₂Se₃ ends, before relaxing and in one cell of its face, in ScSe₂, Sc₂Se₂ at 1.9 Å"], "other_endings": [], "bonding": "shortest distance across 2.76 Å (Se–Mg, the film's atom first); contacts within 1.17 times their covalent radii and 0.7 Å of both atoms' shortest: Se–Mg 5.0 per nm² at 2.76–2.84 Å, Sc–S 2.5 per nm² at 2.83–2.84 Å, Sc–Mg 3.7 per nm² at 3.31–3.45 Å", "structure": {"cell_A": [[7.326, 0.0, 0.0], [0.0, 10.989, 0.0], [0.0, 0.0, 53.76]], "symbols": "Mg S Mg S Mg S Mg S Mg S Mg S Mg S Mg S Mg S Mg S Mg S Mg S Mg S Mg S Mg S Mg S Mg S Mg S Mg S Mg S Mg S Mg S Mg S Mg S Mg S Mg S Mg S Mg S Mg S Mg S Mg S Mg S Mg S Mg S Mg S Mg S Mg S Mg S Mg S Mg S Mg S Mg S Sc Se Se Sc Se Se Sc Se Se Sc Sc Se Se Sc Se Se Sc Se Se Sc Sc Se Se Sc Se Se Sc Se Se Sc Sc Se Se Sc Se Se Sc Se Se Sc Sc Se Se Sc Se Se Sc Se Se Sc Sc Se Se Sc Se Se Sc Se Se Sc Sc Se Se Sc Se Se Sc Se Se Sc Sc Se Se Sc Se Se Sc Se Se Sc", "substrate_atoms": 84, "positions_from_the_learned_potential_A": [[3.66, 3.66, 7.21], [1.83, 1.83, 7.03], [1.83, 1.83, 9.64], [7.33, 3.66, 9.72], [0.0, 0.0, 12.28], [1.83, 1.83, 12.28], [1.83, 1.83, 14.87], [3.66, 0.0, 14.87], [0.0, 0.0, 17.46], [1.83, 1.83, 17.46], [1.83, 1.83, 20.1], [0.0, 0.04, 20.1], [0.0, 10.83, 22.65], [1.75, 1.82, 23.1], [3.66, 7.32, 7.21], [1.83, 5.49, 7.03], [1.83, 5.49, 9.64], [7.33, 7.32, 9.72], [0.0, 3.66, 12.28], [1.83, 5.49, 12.28], [1.83, 5.49, 14.87], [3.66, 3.66, 14.87], [0.0, 3.66, 17.46], [1.83, 5.49, 17.46], [1.83, 5.48, 20.06], [0.0, 3.63, 20.12], [0.0, 3.82, 22.67], [1.86, 5.58, 22.59], [3.66, 10.99, 7.21], [1.83, 9.15, 7.03], [1.83, 9.16, 9.64], [7.33, 10.99, 9.72], [0.0, 7.33, 12.28], [1.83, 9.16, 12.28], [1.83, 9.16, 14.87], [3.66, 7.33, 14.87], [0.0, 7.33, 17.46], [1.83, 9.16, 17.46], [1.83, 9.17, 20.05], [0.0, 7.32, 19.96], [0.0, 7.33, 22.46], [1.85, 9.08, 22.57], [7.32, 3.66, 7.21], [5.49, 1.83, 7.03], [5.49, 1.83, 9.64], [3.66, 3.66, 9.72], [3.66, 0.0, 12.28], [5.49, 1.83, 12.28], [5.49, 1.83, 14.87], [7.33, 0.0, 14.87], [3.66, 0.0, 17.46], [5.49, 1.83, 17.46], [5.5, 1.83, 20.1], [3.66, 0.06, 20.16], [3.67, 10.92, 22.83], [5.58, 1.82, 23.09], [7.32, 7.32, 7.21], [5.49, 5.49, 7.03], [5.49, 5.49, 9.64], [3.66, 7.32, 9.72], [3.66, 3.66, 12.28], [5.49, 5.49, 12.28], [5.49, 5.49, 14.87], [7.33, 3.66, 14.87], [3.66, 3.66, 17.46], [5.49, 5.49, 17.46], [5.5, 5.49, 20.06], [3.66, 3.61, 20.18], [3.66, 3.72, 22.83], [5.47, 5.59, 22.6], [7.32, 10.99, 7.21], [5.49, 9.15, 7.03], [5.49, 9.16, 9.64], [3.66, 10.99, 9.72], [3.66, 7.33, 12.28], [5.49, 9.16, 12.28], [5.49, 9.16, 14.87], [7.33, 7.33, 14.87], [3.66, 7.33, 17.46], [5.49, 9.16, 17.46], [5.5, 9.17, 20.05], [3.66, 7.32, 19.89], [3.66, 7.34, 22.26], [5.48, 9.08, 22.57], [5.51, 10.02, 46.33], [5.51, 1.57, 46.73], [5.5, 7.48, 46.73], [3.67, 1.78, 44.81], [3.57, 10.01, 44.67], [0.12, 10.03, 44.67], [0.01, 1.78, 44.83], [5.5, 7.34, 42.84], [5.52, 1.71, 42.84], [5.51, 10.02, 42.78], [0.01, 7.27, 40.85], [0.01, 9.97, 40.87], [3.67, 10.07, 40.87], [1.84, 10.02, 38.94], [5.55, 1.77, 38.94], [5.47, 7.27, 38.94], [5.51, 10.01, 38.94], [3.68, 10.07, 37.01], [0.01, 9.97, 37.01], [0.01, 7.27, 37.03], [5.51, 4.53, 35.02], [5.5, 7.22, 35.04], [5.51, 1.83, 35.04], [3.67, 7.27, 33.11], [7.3, 10.01, 33.11], [3.71, 10.02, 33.11], [0.01, 7.27, 33.11], [5.5, 1.83, 31.18], [5.51, 7.22, 31.18], [5.51, 4.52, 31.2], [3.68, 7.27, 29.26], [3.69, 9.97, 29.25], [7.32, 10.08, 29.24], [5.52, 10.09, 27.28], [5.59, 7.28, 27.37], [5.47, 1.77, 27.27], [1.84, 10.08, 27.3], [0.01, 10.14, 25.39], [3.67, 9.89, 25.42], [3.68, 7.26, 25.71], [1.84, 4.53, 46.33], [1.85, 7.06, 46.73], [1.84, 1.98, 46.73], [0.01, 7.27, 44.81], [7.23, 4.51, 44.67], [3.78, 4.53, 44.67], [3.67, 7.27, 44.83], [1.83, 1.84, 42.84], [1.86, 7.2, 42.84], [1.84, 4.52, 42.78], [3.68, 1.77, 40.85], [3.68, 4.47, 40.87], [0.01, 4.57, 40.87], [5.51, 4.52, 38.94], [1.88, 7.27, 38.94], [1.81, 1.77, 38.94], [1.84, 4.52, 38.94], [0.01, 4.57, 37.01], [3.67, 4.47, 37.01], [3.68, 1.78, 37.03], [1.85, 10.02, 35.02], [1.84, 1.73, 35.04], [1.85, 7.32, 35.04], [0.01, 1.77, 33.11], [3.64, 4.52, 33.11], [0.05, 4.52, 33.11], [3.67, 1.77, 33.11], [1.84, 7.32, 31.18], [1.85, 1.73, 31.18], [1.84, 10.02, 31.2], [0.01, 1.78, 29.19], [0.04, 4.46, 29.25], [3.66, 4.58, 29.25], [1.84, 4.46, 27.29], [1.89, 1.79, 27.27], [1.76, 7.26, 27.36], [5.51, 4.46, 27.31], [3.68, 4.63, 25.44], [0.01, 4.43, 25.41], [0.02, 1.79, 25.29]], "relaxed_positions_A": [[3.66, 3.66, 7.21], [1.83, 1.83, 7.03], [1.83, 1.83, 9.64], [7.33, 3.66, 9.72], [0.0, 0.0, 12.28], [1.83, 1.83, 12.28], [1.83, 1.83, 14.87], [3.66, 0.0, 14.87], [0.0, 0.0, 17.46], [1.83, 1.83, 17.46], [1.83, 1.83, 20.12], [0.0, 0.04, 20.1], [0.0, 10.83, 22.66], [1.75, 1.82, 23.1], [3.66, 7.32, 7.21], [1.83, 5.49, 7.03], [1.83, 5.49, 9.64], [7.33, 7.32, 9.72], [0.0, 3.66, 12.28], [1.83, 5.49, 12.28], [1.83, 5.49, 14.87], [3.66, 3.66, 14.87], [0.0, 3.66, 17.46], [1.83, 5.49, 17.46], [1.83, 5.48, 20.07], [0.0, 3.63, 20.12], [0.0, 3.82, 22.69], [1.86, 5.59, 22.61], [3.66, 10.99, 7.21], [1.83, 9.15, 7.03], [1.83, 9.16, 9.64], [7.33, 10.99, 9.72], [0.0, 7.33, 12.28], [1.83, 9.16, 12.28], [1.83, 9.16, 14.87], [3.66, 7.33, 14.87], [0.0, 7.33, 17.46], [1.83, 9.16, 17.46], [1.83, 9.17, 20.06], [0.0, 7.32, 19.97], [0.0, 7.33, 22.49], [1.85, 9.08, 22.58], [7.32, 3.66, 7.21], [5.49, 1.83, 7.03], [5.49, 1.83, 9.64], [3.66, 3.66, 9.72], [3.66, 0.0, 12.28], [5.49, 1.83, 12.28], [5.49, 1.83, 14.87], [7.33, 0.0, 14.87], [3.66, 0.0, 17.46], [5.49, 1.83, 17.46], [5.49, 1.83, 20.12], [3.66, 0.05, 20.16], [3.67, 10.92, 22.86], [5.58, 1.82, 23.1], [7.32, 7.32, 7.21], [5.49, 5.49, 7.03], [5.49, 5.49, 9.64], [3.66, 7.32, 9.72], [3.66, 3.66, 12.28], [5.49, 5.49, 12.28], [5.49, 5.49, 14.87], [7.33, 3.66, 14.87], [3.66, 3.66, 17.46], [5.49, 5.49, 17.46], [5.5, 5.48, 20.07], [3.66, 3.61, 20.18], [3.67, 3.72, 22.86], [5.47, 5.59, 22.61], [7.32, 10.99, 7.21], [5.49, 9.15, 7.03], [5.49, 9.16, 9.64], [3.66, 10.99, 9.72], [3.66, 7.33, 12.28], [5.49, 9.16, 12.28], [5.49, 9.16, 14.87], [7.33, 7.33, 14.87], [3.66, 7.33, 17.46], [5.49, 9.16, 17.46], [5.5, 9.17, 20.06], [3.66, 7.32, 19.89], [3.66, 7.34, 22.27], [5.48, 9.08, 22.58], [5.5, 10.02, 46.38], [5.5, 1.57, 46.78], [5.5, 7.48, 46.78], [3.67, 1.78, 44.86], [3.56, 10.01, 44.72], [0.11, 10.03, 44.72], [0.01, 1.78, 44.88], [5.49, 7.33, 42.89], [5.51, 1.71, 42.88], [5.5, 10.02, 42.83], [0.01, 7.27, 40.9], [0.01, 9.97, 40.92], [3.67, 10.07, 40.92], [1.84, 10.01, 38.99], [5.54, 1.77, 38.99], [5.47, 7.27, 38.99], [5.5, 10.01, 38.98], [3.67, 10.07, 37.06], [0.01, 9.97, 37.06], [0.01, 7.27, 37.07], [5.5, 4.52, 35.07], [5.5, 7.22, 35.09], [5.5, 1.82, 35.09], [3.67, 7.27, 33.16], [7.3, 10.01, 33.16], [3.71, 10.02, 33.16], [0.01, 7.27, 33.16], [5.5, 1.83, 31.23], [5.51, 7.22, 31.23], [5.5, 4.52, 31.25], [3.67, 7.27, 29.3], [3.68, 9.96, 29.28], [7.32, 10.08, 29.27], [5.51, 10.08, 27.32], [5.58, 7.28, 27.39], [5.46, 1.77, 27.29], [1.83, 10.08, 27.33], [0.0, 10.14, 25.42], [3.67, 9.88, 25.45], [3.67, 7.25, 25.72], [1.84, 4.52, 46.38], [1.84, 7.06, 46.78], [1.84, 1.98, 46.78], [0.0, 7.27, 44.86], [7.23, 4.51, 44.72], [3.78, 4.53, 44.72], [3.67, 7.27, 44.88], [1.83, 1.84, 42.89], [1.85, 7.2, 42.88], [1.84, 4.52, 42.83], [3.67, 1.77, 40.9], [3.67, 4.47, 40.92], [0.0, 4.57, 40.92], [5.5, 4.52, 38.99], [1.88, 7.27, 38.99], [1.8, 1.77, 38.99], [1.84, 4.52, 38.98], [0.01, 4.57, 37.06], [3.67, 4.47, 37.06], [3.67, 1.78, 37.07], [1.84, 10.02, 35.07], [1.83, 1.73, 35.09], [1.84, 7.32, 35.09], [0.01, 1.77, 33.16], [3.64, 4.52, 33.16], [0.05, 4.52, 33.16], [3.67, 1.77, 33.16], [1.83, 7.32, 31.23], [1.84, 1.72, 31.23], [1.84, 10.02, 31.25], [0.01, 1.77, 29.24], [0.03, 4.45, 29.28], [3.66, 4.58, 29.29], [1.83, 4.46, 27.33], [1.88, 1.78, 27.29], [1.77, 7.26, 27.39], [5.51, 4.46, 27.35], [3.67, 4.63, 25.47], [0.01, 4.43, 25.44], [0.01, 1.79, 25.34]], "largest_force_eV_per_A": 0.053}, "run_times": ["structure search with the learned potential PET-MAD and D3 (164 atoms): 135 s on 16 vCPUs (AMD EPYC).", "r²SCAN+rVV10 potentials and edges of a bulk crystal in our DFT code, 2 runs (2 to 20 atoms): 3 to 9 s each on 16 vCPUs (AMD EPYC).", "HSE06 band edges of a bulk crystal in our DFT code (2 atoms): 4 s on 16 vCPUs (AMD EPYC).", "HSE06 band edges of a bulk crystal in our DFT code (20 atoms): 35 s on 60 vCPUs (AMD EPYC).", "r²SCAN+rVV10 relaxation of a slab in our DFT code, 3 runs (80 to 164 atoms): 41 to 486 s each on 16 vCPUs (AMD EPYC, Intel Xeon).", "r²SCAN+rVV10 single point of a slab in our DFT code, 3 runs (80 to 164 atoms): 31 to 209 s each on 16 vCPUs (AMD EPYC, Intel Xeon)."]}